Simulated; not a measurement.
{"series": "Selective deposition: Hf(NMe₂)₄ [tetrakis(dimethylamido)hafnium] on a layer of each inhibitor on bare Ir(111)", "what_changes": "the inhibitor", "about": "These values are gathered from the members' own records, and the series may have further members that aren't given here. A pair of members is compared in the methods that have both. The methods disagree on it if two put it in opposite orders, each by more than any stated margin, and it's otherwise too close to tell if one is within that margin. Signs are counted likewise. A percentage is null where the mean size is within the margin. Agreement between methods doesn't show that they're right.", "quantities": [{"quantity": "the whole precursor's adsorption energy on the full layer, in eV", "methods_and_checks": ["Plane-wave PAW DFT on slabs in the DFT code. Learned potentials proposed the structures, r²SCAN+rVV10 converged them, and any other method is a single point on those. Energies have no zero-point terms. Each member has the fastest of its searched reactions, by transition-state theory at 250 °C and 10 Pa, so the sort can change along the series. A product can fall back until its by-product leaves, or until a further step uses it up, which is assumed to take a second. An H atom that splits off an arriving molecule on a metal is assumed not to return. The layer is one packing in a small periodic cell, on an ideal slab, and a missing molecule repeats in every cell. A real layer has a range of gaps, and boundaries and dirt, and can spread aside to make room. A co-reactant can also change it, as by hydrolysing a silane's remaining ligands. So these numbers don't say whether a real film grows. No barrier in a layer has been checked against a measurement. Forty cases on layers were searched again, from another seed and with twice the effort. In r²SCAN+rVV10, 76 bound states moved by 0.06 eV on average (5% of the binding), and three were lower by 0.2 to 0.9 eV. 126 reactions' tops moved by 0.15 eV (13% of their mean distance from the gas's level): 12 were lower by 0.2 to 1.3 eV, and 14 higher by 0.2 to 1.0. So the fastest rate at 250 °C moved over a hundredfold on 17 of 75 faces. Both searches share their potentials and their rules for sites, and can miss the same path. These are calculated steps on ideal slabs, and no forecast of whether or where a film grows, even where the methods agree. A rule that we built on such steps called 22 of 50 published cases of selective deposition rightly (44%), where always saying “no selectivity” gets 25."], "members": [{"member": "SiMe₃(NMe₂) [(dimethylamino)trimethylsilane]", "r²SCAN+rVV10": -0.89, "rev-vdW-DF2": -0.71, "optB88-vdW": -1.02}]}, {"quantity": "the energy of the fastest reaction's top on the full layer, from the reactants, in eV", "methods_and_checks": ["Plane-wave PAW DFT on slabs in the DFT code. Learned potentials proposed the structures, r²SCAN+rVV10 converged them, and any other method is a single point on those. Energies have no zero-point terms. Each member has the fastest of its searched reactions, by transition-state theory at 250 °C and 10 Pa, so the sort can change along the series. A product can fall back until its by-product leaves, or until a further step uses it up, which is assumed to take a second. An H atom that splits off an arriving molecule on a metal is assumed not to return. The layer is one packing in a small periodic cell, on an ideal slab, and a missing molecule repeats in every cell. A real layer has a range of gaps, and boundaries and dirt, and can spread aside to make room. A co-reactant can also change it, as by hydrolysing a silane's remaining ligands. So these numbers don't say whether a real film grows. No barrier in a layer has been checked against a measurement. Forty cases on layers were searched again, from another seed and with twice the effort. In r²SCAN+rVV10, 76 bound states moved by 0.06 eV on average (5% of the binding), and three were lower by 0.2 to 0.9 eV. 126 reactions' tops moved by 0.15 eV (13% of their mean distance from the gas's level): 12 were lower by 0.2 to 1.3 eV, and 14 higher by 0.2 to 1.0. So the fastest rate at 250 °C moved over a hundredfold on 17 of 75 faces. Both searches share their potentials and their rules for sites, and can miss the same path. These are calculated steps on ideal slabs, and no forecast of whether or where a film grows, even where the methods agree. A rule that we built on such steps called 22 of 50 published cases of selective deposition rightly (44%), where always saying “no selectivity” gets 25."], "members": [{"member": "SiMe₃(NMe₂) [(dimethylamino)trimethylsilane]", "note": "Hf(NMe₂)₄ → C₈H₂₃HfN₄* + H*, by C–H scission.", "r²SCAN+rVV10": 0.24, "rev-vdW-DF2": 0.55, "optB88-vdW": 0.3}]}, {"quantity": "the whole precursor's adsorption energy on the layer with one molecule missing, in eV", "methods_and_checks": ["Plane-wave PAW DFT on slabs in the DFT code. Learned potentials proposed the structures, r²SCAN+rVV10 converged them, and any other method is a single point on those. Energies have no zero-point terms. Each member has the fastest of its searched reactions, by transition-state theory at 250 °C and 10 Pa, so the sort can change along the series. A product can fall back until its by-product leaves, or until a further step uses it up, which is assumed to take a second. An H atom that splits off an arriving molecule on a metal is assumed not to return. The layer is one packing in a small periodic cell, on an ideal slab, and a missing molecule repeats in every cell. A real layer has a range of gaps, and boundaries and dirt, and can spread aside to make room. A co-reactant can also change it, as by hydrolysing a silane's remaining ligands. So these numbers don't say whether a real film grows. No barrier in a layer has been checked against a measurement. Forty cases on layers were searched again, from another seed and with twice the effort. In r²SCAN+rVV10, 76 bound states moved by 0.06 eV on average (5% of the binding), and three were lower by 0.2 to 0.9 eV. 126 reactions' tops moved by 0.15 eV (13% of their mean distance from the gas's level): 12 were lower by 0.2 to 1.3 eV, and 14 higher by 0.2 to 1.0. So the fastest rate at 250 °C moved over a hundredfold on 17 of 75 faces. Both searches share their potentials and their rules for sites, and can miss the same path. These are calculated steps on ideal slabs, and no forecast of whether or where a film grows, even where the methods agree. A rule that we built on such steps called 22 of 50 published cases of selective deposition rightly (44%), where always saying “no selectivity” gets 25."], "members": [{"member": "SiMe₃(NMe₂) [(dimethylamino)trimethylsilane]", "r²SCAN+rVV10": -3.06, "rev-vdW-DF2": -2.35, "optB88-vdW": -2.59}]}, {"quantity": "the energy of the fastest reaction's top on the layer with one molecule missing, from the reactants, in eV", "methods_and_checks": ["Plane-wave PAW DFT on slabs in the DFT code. Learned potentials proposed the structures, r²SCAN+rVV10 converged them, and any other method is a single point on those. Energies have no zero-point terms. Each member has the fastest of its searched reactions, by transition-state theory at 250 °C and 10 Pa, so the sort can change along the series. A product can fall back until its by-product leaves, or until a further step uses it up, which is assumed to take a second. An H atom that splits off an arriving molecule on a metal is assumed not to return. The layer is one packing in a small periodic cell, on an ideal slab, and a missing molecule repeats in every cell. A real layer has a range of gaps, and boundaries and dirt, and can spread aside to make room. A co-reactant can also change it, as by hydrolysing a silane's remaining ligands. So these numbers don't say whether a real film grows. No barrier in a layer has been checked against a measurement. Forty cases on layers were searched again, from another seed and with twice the effort. In r²SCAN+rVV10, 76 bound states moved by 0.06 eV on average (5% of the binding), and three were lower by 0.2 to 0.9 eV. 126 reactions' tops moved by 0.15 eV (13% of their mean distance from the gas's level): 12 were lower by 0.2 to 1.3 eV, and 14 higher by 0.2 to 1.0. So the fastest rate at 250 °C moved over a hundredfold on 17 of 75 faces. Both searches share their potentials and their rules for sites, and can miss the same path. These are calculated steps on ideal slabs, and no forecast of whether or where a film grows, even where the methods agree. A rule that we built on such steps called 22 of 50 published cases of selective deposition rightly (44%), where always saying “no selectivity” gets 25."], "members": [{"member": "SiMe₃(NMe₂) [(dimethylamino)trimethylsilane]", "note": "Hf(NMe₂)₄ → C₈H₂₃HfN₄* + H*, by C–H scission.", "r²SCAN+rVV10": -2.25, "rev-vdW-DF2": -1.52, "optB88-vdW": -1.67}]}]}